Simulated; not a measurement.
{"formula": "SrLa2IrO6", "space_group": "P2_1/c", "property": "altermagnetism and spin splitting", "method": {"name": "r²SCAN", "program": "dft", "known_error": "Its classing of a given order agreed with a second analysis for all 137 antiferromagnets in our tests, so it is as sure as the calculated order and structure."}, "notes": ["In the calculated order, spins are opposed in all of the Ir–Ir pairs at 5.73 Å and in none at 5.91 Å. The real crystal's pattern can be another.", "The values leave out spin–orbit coupling.", "The remaining notes are on the crystal's structure and ground state.", "The ground state's band edges weren't searched for again with spin–orbit coupling, so its gap with that may be too wide. The ground state's two gaps alone don't show whether spin–orbit coupling has inverted the bands.", "With spin–orbit coupling a gap in r²SCAN is usually too narrow, unless the bands are inverted, so it needn't be nearer the real one than the gap without.", "The magnetic orders were compared without spin–orbit coupling, which is strong on Ir, and can change which is lowest.", "r²SCAN can choose the wrong magnetic order, or give one to a crystal that really has none."], "caution": "The crystal's structure or ground state is in some doubt; see the notes after the results.", "values": {"is_altermagnet": false, "largest_spin_moment_within_a_sphere_μB": 0.49, "best_other_order_less_best_altermagnet_meV_per_magnetic_atom": -2.4}, "structure": {"cell": {"a": 5.729, "b": 6.09, "c": 10.166, "beta": 124.54}, "sites": [["La", "4e", 0.2287, 0.0588, 0.7445], ["Sr", "2a", 0, 0, 0], ["Ir", "2d", 0.5, 0, 0.5], ["O", "4e", 0.1578, 0.1684, 0.4495], ["O", "4e", 0.2657, 0.7224, 0.4259], ["O", "4e", 0.4006, 0.0655, 0.2737]], "relaxed_in": "r²SCAN", "starting_structure": "a guess, made by putting other elements into a known structure and scaling its cell"}, "ground_state": {"method": "r²SCAN", "program": "dft", "energy_above_hull_meV_per_atom": 75, "magnetic_order": "antiferromagnetic"}, "notes_on_the_results": {"notes": ["It isn't an altermagnet, since a translation takes one spin's atoms to the other's, which makes the two spins' bands the same at every k-point. Of the orders that were searched, the best altermagnet lies 2.4 meV per Ir higher. That compares the best order of each sort on the structure and k-points of the search's rougher runs, and so leaves out what each gains by relaxing.", "The remaining notes are on the crystal's structure and ground state.", "Without a U, the gap in r²SCAN of a compound with moments on an open d shell can be several times too narrow.", "Spin–orbit coupling takes the ground state's largest spin moment from 0.49 to 0.26 μB."]}}